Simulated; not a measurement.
{"formula": "BaMnCm2S5", "space_group": "I4/mcm", "property": "magnetic ground state among collinear orders", "method": {"name": "r²SCAN", "program": "dft", "known_error": "On compounds of Ce, Yb and the actinides in our tests, it told rightly whether a magnet has a net moment or is an antiferromagnet in 29 of 41, and gave moments to 30 of 43 that have no magnetic order."}, "notes": ["The moments are spins alone, and a site's is that within a sphere whose radius is about 0.4 of its atom's shortest bond.", "A label such as S2 counts that element's sites, in the structure's order.", "The values with spin–orbit coupling rest on a further run, with no atom moved and the spins started along c. All the others leave it out.", "Nearly all the compounds of Cm from which the hull is built are copies of like elements' compounds, so a missing competing phase is likelier than usual."], "caution": "Some of these results are doubtful; see the notes after them.", "values": {"magnetic_order": "antiferromagnetic", "kind_of_order_is_decided_in_this_method": true, "net_moment_μB_per_formula_unit": 0.0, "site_moments_μB": {"Mn": [3.98, -3.98], "Cm": [6.67, -6.67], "S2": [0.04, -0.04]}, "with_spin_orbit": {"sizes_of_spin_moments_μB": {"Mn": 3.98, "Cm": 6.5}}, "without_it_on_the_same_k_points": {"sizes_of_spin_moments_μB": {"Mn": 3.98, "Cm": 6.67}}, "list_of_orders": [{"order": "the ground state's order (spins opposed in none of the Cm–Cm pairs at 3.59 Å, half of the Cm–Mn pairs at 3.88 Å, all of the Cm–Cm pairs at 4.15 Å, half of the Cm–Mn pairs at 5.08 Å and none of the Cm–Cm pairs at 5.86 Å)", "energy_meV_per_magnetic_atom": -26}, {"order": "spins opposed in none of the Cm–Cm pairs at 3.59 Å, half of the Cm–Mn pairs at 3.88 Å, half of the Cm–Cm pairs at 4.15 Å, all of the Cm–Mn pairs at 5.08 Å and all of the Cm–Cm pairs at 5.86 Å", "energy_meV_per_magnetic_atom": -23}, {"order": "spins opposed in half of the Cm–Cm pairs at 3.59 Å, half of the Cm–Mn pairs at 3.88 Å, half of the Cm–Cm pairs at 4.15 Å, half of the Cm–Mn pairs at 5.08 Å and half of the Cm–Cm pairs at 5.86 Å", "energy_meV_per_magnetic_atom": -23}, {"order": "Cm opposed to Mn (spins opposed in none of the Cm–Cm pairs at 3.59 Å, all of the Cm–Mn pairs at 3.88 Å, none of the Cm–Cm pairs at 4.15 Å, all of the Cm–Mn pairs at 5.08 Å and none of the Cm–Cm pairs at 5.86 Å)", "energy_meV_per_magnetic_atom": -22}, {"order": "parallel spins", "energy_meV_per_magnetic_atom": 0}]}, "structure": {"cell": {"a": 7.815, "c": 13.701}, "sites": [["Ba", "4a", 0, 0, 0.25], ["Mn", "4b", 0, 0.5, 0.25], ["Cm", "8h", 0.162, 0.662, 0], ["S", "4c", 0, 0, 0], ["S", "16l", 0.1519, 0.6519, 0.3678]], "relaxed_in": "r²SCAN", "starting_structure": "a guess, made by putting other elements into another crystal's structure, with its cell estimated from like compounds, by learned potentials and a fit to DFT's volumes"}, "ground_state": {"method": "r²SCAN", "program": "dft", "energy_above_hull_meV_per_atom": 26}, "notes_on_the_results": {"notes": ["By their coarse meshes of k-points, the list's energies can be several meV off.", "Spins are parallel out to 3.58 Å, and opposed in half of the Cm–Mn pairs at 3.87 Å and in all of the Cm–Cm pairs at 4.14 Å. The pairs that S bridges at over 140° are Cm–S–Mn at 5.07 Å (178°), half opposed; and Cm–S–Cm at 5.86 Å (180°), all parallel.", "This is the lowest state found from 15 collinear starts. The list's distances and energies, per Mn or Cm atom, are from rougher runs with fewer k-points, on the structure relaxed from parallel spins. With the two compared states relaxed and with the full k-points, this state lies 27 meV per Mn or Cm atom below parallel spins. In rougher runs, whose k-points may differ, another magnetic order has nearly the lowest one's energy, and a gap in r²SCAN that is about 0.3 eV narrower. The list leaves out further states, from −23 up.", "Without a U, the gap in r²SCAN of a compound with moments on an open d shell can be several times too narrow."]}}